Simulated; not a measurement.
{"series": "Adsorption of aniline on F-ended (0001) faces of semiconductors", "what_changes": "the compound", "about": "These values are gathered from the members' own records, and the series may have further members that aren't given here. A pair of members is compared in the methods that have both. The methods disagree on it if two put it in opposite orders, each by more than any stated margin, and it's otherwise too close to tell if one is within that margin. Signs are counted likewise. A percentage is null where the mean size is within the margin. Agreement between methods doesn't show that they're right.", "quantities": [{"quantity": "adsorption energy, in eV", "methods_and_checks": ["Plane-wave PAW DFT, with one adsorbate in a periodic slab's cell. A learned potential proposed the poses, r²SCAN+rVV10 relaxed the best, and the other functionals took its lowest structure, which they relaxed again on metals and left as it was elsewhere, so another form may be lower in them. Each value is for the lowest structure found in which the adsorbate stays whole, counted from the clean slab and the free adsorbate, and is negative for binding. A member that reacted in every start, or in effect in its lowest structure, is missing. Reactions weren't searched for and no barrier was calculated, so a member with no remark on a lower product may be only metastable too. Members can also differ in their cell, as each one's coverage shows, and unlike surfaces in their slab's thickness and in how fully they're ended."], "members": [{"member": "AlN(0001), with three F for every four top Al atoms", "note": "1.0 per nm²; N bonded to the surface's Al at 1.97 Å, hydrogen-bonded, with 7 Al–F bonds of the slab opened; its class is unchecked against measurements", "r²SCAN+rVV10": -3.61, "rev-vdW-DF2": -3.1, "RPBE-D3": -3.21, "HSE06-D3": -3.73, "ωB97M-V": -3.51}, {"member": "GaN(0001), with three F for every four top Ga atoms", "note": "1.0 per nm²; N bonded to the surface's Ga at 2.02 Å, hydrogen-bonded, with 8 Ga–F bonds of the slab opened; its class is unchecked against measurements", "r²SCAN+rVV10": -3.25, "rev-vdW-DF2": -2.78, "RPBE-D3": -2.85, "HSE06-D3": -3.42, "ωB97M-V": -3.2}, {"member": "fluorinated wurtzite ZnO(0001), with 5.6 bridging F per nm²", "note": "0.9 per nm²; N bonded to the surface's Zn at 2.14 Å, hydrogen-bonded, with 4 Zn–F bonds of the slab opened; its class is unchecked against measurements", "r²SCAN+rVV10": -2.14, "rev-vdW-DF2": -1.83, "RPBE-D3": -2.02, "HSE06-D3": -2.14, "ωB97M-V": -2.07}], "agreement": {"margin": 0.05, "all methods": {"on_each_member's_sign": {"agree": 3, "disagree": 0}, "on_each_pair's_order": {"agree": 3, "disagree": 0}}, "rev-vdW-DF2 against r²SCAN+rVV10": {"on_each_member's_sign": {"agree": 3, "disagree": 0}, "on_each_pair's_order": {"agree": 3, "disagree": 0}, "mean_difference": 0.43, "mean_absolute_difference_as_percent_of_the_mean_size": 14.3, "mean_absolute_difference_in_changes_between_members_as_percent_of_their_mean_size": 13.6}, "RPBE-D3 against r²SCAN+rVV10": {"on_each_member's_sign": {"agree": 3, "disagree": 0}, "on_each_pair's_order": {"agree": 3, "disagree": 0}, "mean_difference": 0.307, "mean_absolute_difference_as_percent_of_the_mean_size": 10.2, "mean_absolute_difference_in_changes_between_members_as_percent_of_their_mean_size": 19.0}, "HSE06-D3 against r²SCAN+rVV10": {"on_each_member's_sign": {"agree": 3, "disagree": 0}, "on_each_pair's_order": {"agree": 3, "disagree": 0}, "mean_difference": -0.0967, "mean_absolute_difference_as_percent_of_the_mean_size": 3.2, "mean_absolute_difference_in_changes_between_members_as_percent_of_their_mean_size": 11.6}, "ωB97M-V against r²SCAN+rVV10": {"on_each_member's_sign": {"agree": 3, "disagree": 0}, "on_each_pair's_order": {"agree": 3, "disagree": 0}, "mean_difference": 0.0733, "mean_absolute_difference_as_percent_of_the_mean_size": 2.4, "mean_absolute_difference_in_changes_between_members_as_percent_of_their_mean_size": 3.4}}}]}